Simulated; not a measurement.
{"formula": "NH4Te2·NH3", "space_group": "P1", "property": "magnetic ground state among collinear orders", "method": {"name": "r²SCAN+rVV10", "program": "dft", "known_error": "On metals with no moment on V to Ni or in an f shell in our tests, it told rightly whether a magnet has a net moment or is an antiferromagnet in 4 of 7, gave moments to 7 of 18 that have no magnetic order, and made weak magnets' moments several times too large. Its competing phases and elements may have used any of our builds. Put on one zero, their energies agreed within 0.13 meV per atom in nine of ten, but about one magnetic run in fifty ended in another state."}, "notes": ["The values leave out spin–orbit coupling."], "structure": {"cell": {"a": 4.892, "b": 5.17, "c": 6.106, "alpha": 98.58, "beta": 94.15, "gamma": 102.18}, "sites": [["N", "1a", 0, 0, 0], ["N", "1a", 0.3282, 0.4594, 0.9228], ["H", "1a", 0.1268, 0.1901, 0.9647], ["H", "1a", 0.1197, 0.9304, 0.1133], ["H", "1a", 0.2373, 0.5389, 0.801], ["H", "1a", 0.383, 0.5994, 0.0642], ["H", "1a", 0.5085, 0.4194, 0.8677], ["H", "1a", 0.8256, 0.0321, 0.073], ["H", "1a", 0.9403, 0.8615, 0.856], ["Te", "1a", 0.5392, -0.002, 0.4698], ["Te", "1a", 0.8171, 0.5256, 0.4449]], "relaxed_in": "r²SCAN+rVV10", "starting_structure": "a guess, made by putting other elements into another crystal's structure, and relaxing or resizing it with learned potentials"}, "values": {"magnetic_order": "none", "kind_of_order_is_decided_in_this_method": true, "net_moment_μB_per_formula_unit": 0.0}, "ground_state": {"method": "r²SCAN+rVV10", "program": "dft", "energy_above_hull_meV_per_atom": 10}, "notes_on_the_results": {"notes": ["No moments survive from a start with parallel spins."]}}